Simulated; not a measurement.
{"formula": "Ra2GdTaO6", "space_group": "Fm-3m", "property": "Bader charges", "method": {"name": "r²SCAN, with Bader's analysis of the density", "program": "our DFT code", "known_error": "In our tests on over 100 crystals, our DFT code's and VASP's mean charges of an element differed by 0.01 e in the median, and by about 0.3 e at most, in perchlorates, where our DFT code's match a calculation with all the electrons."}, "notes": ["A Bader charge is not an oxidation state: in a salt it's usually smaller, and in an alloy it also counts how the atoms share the space.", "Our own script averages the atoms' charges, and gives any maximum of the density on a bond between two like atoms of a non-metal or metalloid to those atoms.", "The values leave out spin–orbit coupling.", "The remaining notes are on the crystal's structure and ground state.", "Nearly all the compounds of Ra from which the hull is built are copies of like elements' compounds, so a missing competing phase is likelier than usual.", "In a wide-gap oxide of Ti, V, Nb, Ta, Mo or W, the gap in r²SCAN is typically 0 to 15% below the measured edge of absorption, by our tests.", "With spin–orbit coupling a gap in r²SCAN is usually too narrow, so it needn't be nearer the real one than the gap without.", "r²SCAN can choose the wrong magnetic order, or give one to a crystal that really has none."], "caution": "The crystal's structure or ground state is in some doubt; see the notes after the results.", "values": {"mean_charges_e": {"Ra": 1.62, "Gd": 2.12, "Ta": 2.99, "O": -1.39}, "mean_basin_volumes_Å3": {"Ra": 25.8, "Gd": 14.0, "Ta": 8.9, "O": 14.0}}, "structure": {"cell": {"a": 8.595}, "sites": [["Ra", "8c", 0.25, 0.25, 0.25], ["Gd", "4a", 0, 0, 0], ["Ta", "4b", 0.5, 0.5, 0.5], ["O", "24e", 0.2669, 0, 0]], "relaxed_in": "r²SCAN", "starting_structure": "a guess, made by putting other elements into another crystal's structure, with its cell estimated from like compounds, by learned potentials and a fit to DFT's volumes"}, "ground_state": {"method": "r²SCAN", "program": "our DFT code", "energy_above_hull_meV_per_atom": 0, "magnetic_order": "ferromagnetic", "kind_of_order_is_decided_in_this_method": false}, "notes_on_the_results": {"notes": ["The remaining notes are on the crystal's structure and ground state.", "The magnetic order is undecided, since the lowest states are too close to rank with confidence.", "The gap depends on the order: in r²SCAN and on the same k-points, another state, with opposed spins and no net moment, has a gap that is 0.09 eV wider."]}, "run_times": {"this_property": ["Our DFT code, r²SCAN single point with Bader charges (10 atoms, 6×6×6 k-mesh, spin-polarised): 36 s on 4 vCPUs (Intel Xeon)."]}}